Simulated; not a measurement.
{"series": "Paramagnetic pairs with Cl on a site of O in α-Al₂O₃, at the charge -1", "what_changes": "its partner (a small v is a vacancy)", "about": "These values are gathered from the members' own records, and the series may have further members that aren't given here. A pair of members is compared in the methods that have both. The methods disagree on it if two put it in opposite orders, each by more than any stated margin, and it's otherwise too close to tell if one is within that margin. Signs are counted likewise. A percentage is null where the mean size is within the margin. Agreement between methods doesn't show that they're right.", "quantities": [{"quantity": "the principal hyperfine coupling of ²⁷Al, for the shell and along the axis where it's largest in HSE06, in MHz", "methods_and_checks": ["These are calculated by DFT in VASP, in HSE06, a dielectric-dependent PBE0, r²SCAN and PBEsol, all at HSE06's static structure, with no spin–orbit coupling. Even in the hybrids, a small isotropic part can be off by tens of per cent or more for that reason, as each record's tests on radicals show. Each cell has one k-point. For the same spin density a coupling goes as 1/S. Against measured couplings, HSE06's median error in size was 7% for nuclei other than transition-metal guests' own, which passed our check, and 39% for those, which missed it: d³ and d⁵ ions were too small, and the d⁷ and d⁸ ions of Co, Ni and Cu too large."], "members": [{"member": "F_O, S = 1/2", "note": "never the lowest charge", "HSE06": 854.0, "DD-PBE0": 863.0, "r²SCAN": 838.0, "PBEsol": 815.0}, {"member": "Ge_Al, S = 1/2", "HSE06": 57.2, "DD-PBE0": 52.7, "r²SCAN": 59.1, "PBEsol": 81.5}, {"member": "Si_Al, S = 1/2", "HSE06": 108.0, "DD-PBE0": 105.0, "r²SCAN": 101.0, "PBEsol": 122.0}, {"member": "v_Al, S = 1/2", "HSE06": -23.4, "DD-PBE0": -24.3, "r²SCAN": -20.5, "PBEsol": -16.0}], "agreement": {"margin": 1.0, "all methods": {"on_each_member's_sign": {"agree": 4, "disagree": 0}, "on_each_pair's_order": {"agree": 6, "disagree": 0}}, "DD-PBE0 against HSE06": {"on_each_member's_sign": {"agree": 4, "disagree": 0}, "on_each_pair's_order": {"agree": 6, "disagree": 0}, "mean_difference": 0.15, "mean_absolute_difference_as_percent_of_the_mean_size": 1.7, "mean_absolute_difference_in_changes_between_members_as_percent_of_their_mean_size": 1.6}, "r²SCAN against HSE06": {"on_each_member's_sign": {"agree": 4, "disagree": 0}, "on_each_pair's_order": {"agree": 6, "disagree": 0}, "mean_difference": -4.55, "mean_absolute_difference_as_percent_of_the_mean_size": 2.7, "mean_absolute_difference_in_changes_between_members_as_percent_of_their_mean_size": 2.4}, "PBEsol against HSE06": {"on_each_member's_sign": {"agree": 4, "disagree": 0}, "on_each_pair's_order": {"agree": 6, "disagree": 0}, "mean_difference": 1.67, "mean_absolute_difference_as_percent_of_the_mean_size": 8.1, "mean_absolute_difference_in_changes_between_members_as_percent_of_their_mean_size": 7.3}}}, {"quantity": "the principal hyperfine coupling of ¹⁷O, for the shell and along the axis where it's largest in HSE06, in MHz", "methods_and_checks": ["These are calculated by DFT in VASP, in HSE06, a dielectric-dependent PBE0, r²SCAN and PBEsol, all at HSE06's static structure, with no spin–orbit coupling. Even in the hybrids, a small isotropic part can be off by tens of per cent or more for that reason, as each record's tests on radicals show. Each cell has one k-point. For the same spin density a coupling goes as 1/S. Against measured couplings, HSE06's median error in size was 7% for nuclei other than transition-metal guests' own, which passed our check, and 39% for those, which missed it: d³ and d⁵ ions were too small, and the d⁷ and d⁸ ions of Co, Ni and Cu too large."], "members": [{"member": "F_O, S = 1/2", "note": "never the lowest charge", "HSE06": -115.0, "DD-PBE0": -117.0, "r²SCAN": -120.0, "PBEsol": -110.0}, {"member": "Ge_Al, S = 1/2", "HSE06": -70.6, "DD-PBE0": -70.1, "r²SCAN": -73.7, "PBEsol": -75.8}, {"member": "Si_Al, S = 1/2", "HSE06": -73.1, "DD-PBE0": -75.2, "r²SCAN": -80.5, "PBEsol": -66.2}, {"member": "v_Al, S = 1/2", "HSE06": -301.0, "DD-PBE0": -317.0, "r²SCAN": -315.0, "PBEsol": -193.0}], "agreement": {"margin": 1.0, "all methods": {"on_each_member's_sign": {"agree": 4, "disagree": 0}, "on_each_pair's_order": {"agree": 5, "disagree": 1}}, "DD-PBE0 against HSE06": {"on_each_member's_sign": {"agree": 4, "disagree": 0}, "on_each_pair's_order": {"agree": 6, "disagree": 0}, "mean_difference": -4.9, "mean_absolute_difference_as_percent_of_the_mean_size": 3.7, "mean_absolute_difference_in_changes_between_members_as_percent_of_their_mean_size": 6.8}, "r²SCAN against HSE06": {"on_each_member's_sign": {"agree": 4, "disagree": 0}, "on_each_pair's_order": {"agree": 6, "disagree": 0}, "mean_difference": -7.38, "mean_absolute_difference_as_percent_of_the_mean_size": 5.3, "mean_absolute_difference_in_changes_between_members_as_percent_of_their_mean_size": 4.8}, "PBEsol against HSE06": {"on_each_member's_sign": {"agree": 4, "disagree": 0}, "on_each_pair's_order": {"agree": 5, "disagree": 1}, "mean_difference": 28.7, "mean_absolute_difference_as_percent_of_the_mean_size": 22.4, "mean_absolute_difference_in_changes_between_members_as_percent_of_their_mean_size": 46.6}}}]}